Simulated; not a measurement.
{"reaction": "Cu(iPr-amd) + OH → Cu(CH3CH(CH3)NC(CH3)NC(CH3)CH3) + H2O", "what": "Abstraction in the gas: OH takes H from C.", "abbreviations": {"iPr-amd": "N,N'-diisopropylacetamidinate, C8H17N2"}, "about": "One reaction of two uncharged molecules in the gas. The first is a precursor for atomic layer or chemical vapour deposition, a fragment of one or the product of its earlier exchanges, and the other a co-reactant, etchant, by-product or radical that it may meet. Such reactions run where doses overlap, and are only analogues of those on a surface. The reaction was listed by rule, so the same pair may react faster in another way, and its molecules may never have been made. Each is taken as a monomer, though some, such as BH3 and many of Al's, dimerise. Formulas show which atoms are joined, and no multiple bonds.", "method": {"program": "PySCF 2.15.1, in Gaussian basis sets with density fitting. Elements beyond Kr have scalar-relativistic core potentials, and lighter ones no relativity.", "search": "The learned potential OrbMol-v2 searched each molecule's shapes, conformers and spins. It sought the path from random guesses with the bonds half made, and by drawing the free molecules together, and followed each saddle down on both sides. Isomers of one complex are taken to interconvert freely.", "structures": "The lowest few forms of each molecule and the lowest path's saddles were relaxed in ωB97X-D3(BJ), in def2-TZVP with def2-SVP on C and H. So were that path's intermediates, and the reactants' complex and the deepest one where the potential binds them by over 34 kJ/mol, in one whole spin. That functional also gave the harmonic vibrations (by finite differences), the dipoles, the Mayer bond orders and the Hirshfeld charges, whose free atoms are spherical, spin-restricted Hartree–Fock ones.", "energies": "Single points on those structures in def2-TZVPD, with no counterpoise correction. ωB97M-V is the main method, and each molecule has the spin that is lowest in it. Open shells are unrestricted, and so is a singlet saddle, pair's complex or molecule with a partly filled d shell, where ωB97X-D3(BJ) finds that lower. Those states were tested for stability only in that functional, from which the others start. The d⁰ molecules of Cr, Ru and Os were tested too, unless a doubt says otherwise, but are taken as open shells only where all four functionals prefer that by 8 kJ/mol or more, since exact exchange favours it. Other singlet molecules are restricted and untested. r²SCAN has no exact exchange, and usually puts barriers too low. Spin–orbit coupling is left out, but for the levels of free O, OH and halogen atoms, which are from separate first-order PBE0 runs in our DFT code.", "thermal_terms": "Ideal gases at 1 bar, of rigid rotors with unscaled harmonic vibrations, each in one conformer. The entropy of modes under about 100 cm⁻¹ is damped by Grimme's formula. All the methods share these terms.", "rates": "Transition-state theory from the free reactants over each saddle, with Eckart's tunnelling. That is in series with their meeting, as hard spheres 5 Å across, and with the products' parting, by detailed balance with such a meeting (or for a single product, with its falling apart at kT/h). They're forward rates, in the limit of high pressure, with any complex in a steady state. An error of 10 kJ/mol changes one eightfold at 300 °C. The shared entropies' error can be tenfold too, and isn't in the spread."}, "known_errors": ["Against measurements on small molecules, ωB97M-V missed three of our five marks. Its reaction enthalpies are off by 7 kJ/mol on average (8%) in 27 cases with no transition metal, which passed, and by 20 (24%) in 14 with one, which missed. Its 16 rates of abstraction are off threefold on average, which passed. Its 12 other rates are off twentyfold, and their changes between like cases by 106%, which missed. The worst are its only two of transition metals: Ti(NMe2)4 with NH3 is ten million times too slow, for no known reason, and Fe(CO)4 with H2, which changes spin, 20,000 times too fast. Its 20 activation energies are off by 7 kJ/mol (42%), which missed. In that order CCSD(T), which lacks that Ti case, is off by 6%, 16%, elevenfold, eightfold and 21%. Four more cases have no calculated rate. Nearly all the rates are of silanes and germanes, and none is of Mo, W, Ru, Rh or Ir, nor of an exchange between centres, a silylation, an addition to an oxo or a transfer of O.", "In 47 random cases with a rate, most of them small, a separate search from other random starts gave one over ten times higher in 1 (2%), by 300,000 times, and over ten times lower in 2.", "DFT refines only the potential's lowest saddle for a stage, unless that fails. "], "molecules": {"Cu(iPr-amd)": {"spin": "singlet", "reacting_bonds": ["C–H 1.11 Å, order 0.90"], "charges_e": ["Cu +0.36", "C -0.01"], "dipole_D": 0.46, "symmetry_number": 2}, "OH": {"spin": "doublet", "dipole_D": 1.75, "symmetry_number": 1}, "Cu(CH3CH(CH3)NC(CH3)NC(CH3)CH3)": {"spin": "doublet", "charges_e": ["Cu +0.34"], "dipole_D": 2.29, "symmetry_number": 1}, "H2O": {"spin": "singlet", "reacting_bonds": ["O–H 0.96 Å, order 1.00"], "dipole_D": 2.05, "symmetry_number": 2}}, "reaction_enthalpy_at_298_K_kJ_mol": {"ωB97M-V": -146.6, "PW6B95-D3(BJ)": -160.6, "PBE0-D3(BJ)": -161.6, "r²SCAN-D4": -186.8, "range": "40.2 kJ/mol, 25% of their mean size", "signs": "agree"}, "of_which_zero_point_kJ_mol": -0.1, "reaction_entropy_at_298_K_J_mol_K": 7.6, "ωB97M-V_reaction_free_energy_at_1_bar_kJ_mol": {"100 °C": -149.9, "200 °C": -151.4, "300 °C": -153.0, "400 °C": -154.6}, "paths": [{"whole_spin": "doublet", "tries": 88, "path": "The lowest found. A lower one may exist.", "stages": [{"no_barrier": "On the potential the free reactants can fall together into the products' complex with no barrier. ωB97X-D3(BJ) single points at 19 places on that approach, from +4 to -200 kJ/mol over those molecules in their lowest spins, show none over 4 kJ/mol, though one between two of them wouldn't show, and that functional and basis tend to bind more than ωB97M-V does."}], "lowest_complexes_found": [{"what": "the reactants' complex", "enthalpy_over_the_free_reactants_at_298_K_kJ_mol": {"ωB97M-V": -281.2, "PW6B95-D3(BJ)": -285.7, "PBE0-D3(BJ)": -292.1, "r²SCAN-D4": -324.8, "range": "43.6 kJ/mol, 15% of their mean size", "signs": "agree"}, "entropy_at_298_K_J_mol_K": -131.9, "parting": ["C–H 1.11 Å, order 0.91"], "forming": ["O–H 5.33 Å, order 0.00"], "other_bonds_between_the_two": ["Cu–O 1.78 Å, order 1.06"], "charge_on_the_first_reactants_atoms_e": 0.38, "spin_on_them": 0.84}]}], "rates": {"no_saddle": "The methods enter only by the reaction's free energy, so their agreement says nothing of the rate's error.", "°C": [100, 200, 300, 400], "log10_rate_constant_cm3_per_molecule_and_s": {"hard spheres": [-9.3, -9.2, -9.2, -9.1]}, "ωB97M-V_log10_chance_per_collision": [0.0, 0.0, 0.0, 0.0], "ωB97M-V_limited_at_300_°C_by": "the reactants' meeting, so this is only a ceiling, and the need to line up can make the real rate far lower"}, "doubts": ["Some of these results are doubtful; see the notes after them."], "notes_on_the_results": {"doubts": ["At 100 °C and 1 bar a complex's free energy in ωB97M-V is 82 kJ/mol under both the free reactants' and the products'. So once collisions have cooled it the pair can be held there, and the products may come far more slowly than this rate, which counts only free reactants."]}, "run_times": ["search over shapes, conformers and spins, with the learned potential OrbMol-v2, 2 runs (27 to 28 atoms): 116 to 272 s each on 16 vCPUs (AMD EPYC).", "ωB97X-D3(BJ) relaxations and vibrations, and single points in four functionals, in PySCF, 2 runs (27 to 28 atoms): 2,602 to 7,462 s each on 16 vCPUs (AMD EPYC, Intel Xeon).", "search over shapes, conformers and spins, with the learned potential OrbMol-v2, 2 runs (2 to 3 atoms): 9 to 13 s each on 4 vCPUs (Intel Xeon).", "ωB97X-D3(BJ) relaxations and vibrations, and single points in four functionals, in PySCF, 2 runs (2 to 3 atoms): 7 to 18 s each on 4 vCPUs (AMD EPYC).", "search for a reaction's path, with the learned potential OrbMol-v2 (30 atoms): 1,091 s on 16 vCPUs (AMD EPYC).", "ωB97X-D3(BJ) single points along a path, in PySCF (30 atoms): 2,933 s on 16 vCPUs (AMD EPYC).", "ωB97X-D3(BJ) relaxation of a complex, its vibrations, and single points in four functionals, in PySCF (30 atoms): 6,464 s on 16 vCPUs (AMD EPYC)."]}